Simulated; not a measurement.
{"series": "Adsorption of SiH3(NiPr2) on rutile SnO₂(110)", "what_changes": "how the surface is ended", "about": "These values are gathered from the members' own records, and the series may have further members that aren't given here. A pair of members is compared in the methods that have both. The methods disagree on it if two put it in opposite orders, each by more than any stated margin, and it's otherwise too close to tell if one is within that margin. Signs are counted likewise. A percentage is null where the mean size is within the margin. Agreement between methods doesn't show that they're right.", "quantities": [{"quantity": "adsorption energy, in eV", "methods_and_checks": ["Plane-wave PAW DFT, with one adsorbate in a periodic slab's cell. A learned potential proposed the poses, r²SCAN+rVV10 relaxed the best, and the other functionals took its lowest structure, which they relaxed again on metals and left as it was elsewhere, so another form may be lower in them. Each value is for the lowest structure found in which the adsorbate stays whole, counted from the clean slab and the free adsorbate, and is negative for binding. A member that reacted in every start, or in effect in its lowest structure, is missing. Reactions weren't searched for and no barrier was calculated, so a member with no remark on a lower product may be only metastable too. Members can also differ in their cell, as each one's coverage shows, and unlike surfaces in their slab's thickness and in how fully they're ended."], "members": [{"member": "bare rutile SnO₂(110)", "note": "0.8 per nm²; H bonded to the surface's Sn at 1.94 Å; the search also met a lower product of a reaction, at -3.82 eV in r²SCAN+rVV10; that product may have a partly filled band, so its energy may depend more than usual on the coverage; its class is unchecked against measurements; its own record has a doubt", "r²SCAN+rVV10": -1.51, "rev-vdW-DF2": -1.25, "RPBE-D3": -1.13, "HSE06-D3": -1.57, "ωB97M-V": -1.53}, {"member": "fluorinated rutile SnO₂(110), with 4.7 terminal F and 4.7 bridging F per nm²", "note": "0.8 per nm²; Si bonded to the surface's F at 1.98 Å; on a denser k-mesh than usual; this state may have a partly filled band, so its energy may depend more than usual on the coverage; the search also met a lower product of a reaction, at -3.07 eV in r²SCAN+rVV10; that product may have a partly filled band, so its energy may depend more than usual on the coverage; its class is unchecked against measurements; its own record has a doubt", "r²SCAN+rVV10": -1.2, "rev-vdW-DF2": -1.38, "RPBE-D3": -1.26}, {"member": "hydroxylated rutile SnO₂(110), with 4.7 terminal OH and 4.7 bridging OH per nm²", "note": "0.8 per nm²; hydrogen-bonded; the search also met a lower product of a reaction, at -1.03 eV in r²SCAN+rVV10; that product may have a partly filled band, so its energy may depend more than usual on the coverage; its class is unchecked against measurements; its own record has a doubt", "r²SCAN+rVV10": -0.63, "rev-vdW-DF2": -0.54, "RPBE-D3": -0.55, "HSE06-D3": -0.66, "ωB97M-V": -0.67}], "agreement": {"margin": 0.05, "all methods": {"on_each_member's_sign": {"agree": 3, "disagree": 0}, "on_each_pair's_order": {"agree": 2, "disagree": 1}}, "rev-vdW-DF2 against r²SCAN+rVV10": {"on_each_member's_sign": {"agree": 3, "disagree": 0}, "on_each_pair's_order": {"agree": 2, "disagree": 1}, "mean_difference": 0.0567, "mean_absolute_difference_as_percent_of_the_mean_size": 15.9, "mean_absolute_difference_in_changes_between_members_as_percent_of_their_mean_size": 50.0}, "RPBE-D3 against r²SCAN+rVV10": {"on_each_member's_sign": {"agree": 3, "disagree": 0}, "on_each_pair's_order": {"agree": 2, "disagree": 1}, "mean_difference": 0.133, "mean_absolute_difference_as_percent_of_the_mean_size": 15.6, "mean_absolute_difference_in_changes_between_members_as_percent_of_their_mean_size": 50.0}, "HSE06-D3 against r²SCAN+rVV10": {"on_each_member's_sign": {"agree": 2, "disagree": 0}, "on_each_pair's_order": {"agree": 1, "disagree": 0}, "mean_difference": -0.045, "mean_absolute_difference_as_percent_of_the_mean_size": 4.2, "mean_absolute_difference_in_changes_between_members_as_percent_of_their_mean_size": 3.4}, "ωB97M-V against r²SCAN+rVV10": {"on_each_member's_sign": {"agree": 2, "disagree": 0}, "on_each_pair's_order": {"agree": 1, "disagree": 0}, "mean_difference": -0.03, "mean_absolute_difference_as_percent_of_the_mean_size": 2.8, "mean_absolute_difference_in_changes_between_members_as_percent_of_their_mean_size": 2.3}}}]}